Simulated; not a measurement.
{"formula": "Fr2NaYCl6", "space_group": "Fm-3m", "property": "effective masses", "method": {"name": "r²SCAN+rVV10 without spin–orbit coupling or phonons, as the bare bands' conductivity masses, averaged over each edge's carriers at 300 K", "program": "The DFT code and BoltzTraP2 26.3.1", "known_error": "In our tests against HSE06 with spin–orbit coupling, r²SCAN's mean masses were 8% off for the electrons of 12 semiconductors and 13% off for the holes of nine, which were mostly too light."}, "notes": ["The distance to the next band is the least at one k-point, among the states within 0.1 eV of the edge.", "Spin–orbit coupling on its heavy atoms can change the masses markedly.", "Spin–orbit coupling splits a degenerate valence top, and in our tests on nine cubic crystals made the holes' density-of-states mass 1.8 times lighter.", "The remaining notes are on the crystal's structure and ground state.", "Nearly all the compounds of Fr from which the hull is built are copies of like elements' compounds, so a missing competing phase is likelier than usual.", "The gap of a halide in r²SCAN+rVV10 is typically 25 to 35% too narrow, by our tests."], "values": {"electron_mass_mₑ": 1.9, "electron_density_of_states_mass_mₑ": 4.5, "effective_density_of_conduction_states_at_300_K_per_cm3": 2.4e+20, "conduction_bottom_at": "Γ", "distance_to_the_next_conduction_band_eV": 0.0, "hole_mass_mₑ": 2.5, "hole_density_of_states_mass_mₑ": 9.5, "effective_density_of_valence_states_at_300_K_per_cm3": 7.4e+20, "valence_top_at": "Γ", "distance_to_the_next_valence_band_eV": 0.0}, "structure": {"cell": {"a": 10.702}, "sites": [["Fr", "8c", 0.25, 0.25, 0.25], ["Na", "4a", 0, 0, 0], ["Y", "4b", 0.5, 0.5, 0.5], ["Cl", "24e", 0.2548, 0, 0]], "relaxed_in": "r²SCAN+rVV10", "starting_structure": "a guess, made by putting other elements into another crystal's structure, with its cell estimated from like compounds, by learned potentials and a fit to DFT's volumes"}, "ground_state": {"method": "r²SCAN+rVV10", "program": "dft", "energy_above_hull_meV_per_atom": 0, "magnetic_order": "none"}, "notes_on_the_results": {"notes": ["Three bands meet at the conduction bottom, to within 5 meV.", "Three bands meet at the valence top, to within 5 meV."]}, "run_times": {"this_property": ["r²SCAN+rVV10 single point with band energies, 3 runs (10 atoms, 3×3×3 k-mesh): from 15 s (bands at 1 k-point) to 23 s (bands at 16 k-points) on 4 vCPUs (Intel Xeon), summing to 59 s.", "r²SCAN+rVV10 single point with band energies, 4 runs (10 atoms, 3×3×3 k-mesh): from 15 s (bands at 108 k-points) to 62 s (bands at 320 k-points) on 16 vCPUs (Intel Xeon), summing to 2.3 min.", "BoltzTraP2, band interpolation and Boltzmann transport (10 atoms, 10 bands, 192 irreducible k-points): 10 s on 4 vCPUs (Intel Xeon).", "Together these used 41 vCPU-minutes."]}}